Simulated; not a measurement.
{"formula": "Mg2AlGe", "space_group": "P2_1/m", "property": "Bader charges", "method": {"name": "r²SCAN, with Bader's analysis of the density", "program": "our DFT code", "known_error": "In our tests on over 100 crystals, our DFT code's and VASP's mean charges of an element differed by 0.01 e in the median, and by about 0.3 e at most, in perchlorates, where our DFT code's match a calculation with all the electrons."}, "notes": ["A Bader charge is not an oxidation state: in a salt it's usually smaller, and in an alloy it also counts how the atoms share the space.", "Our own script averages the atoms' charges, and gives any maximum of the density on a bond between two like atoms of a non-metal or metalloid to those atoms.", "Electrons between the atoms, as in an electride, count as an atom's unless the density has a maximum there."], "caution": "The crystal's structure or ground state is in some doubt; see the notes after the results.", "values": {"mean_charges_e": {"Mg": 1.53, "Al": -0.36, "Ge": -2.7}, "mean_basin_volumes_Å3": {"Mg": 7.0, "Al": 24.3, "Ge": 38.8}}, "structure": {"cell": {"a": 5.785, "b": 3.952, "c": 6.861, "beta": 100.72}, "sites": [["Mg", "2e", 0.107, 0.25, 0.3715], ["Mg", "2e", 0.7098, 0.25, 0.9125], ["Al", "2e", 0.5897, 0.25, 0.3682], ["Ge", "2e", 0.2005, 0.25, 0.7944]], "relaxed_in": "r²SCAN", "starting_structure": "a guess, made by putting other elements into a known structure and scaling its cell"}, "ground_state": {"method": "r²SCAN", "program": "our DFT code", "energy_above_hull_meV_per_atom": 172, "magnetic_order": "none"}, "notes_on_the_results": {"notes": ["The remaining notes are on the crystal's structure and ground state.", "The crystal's relaxation moved far from the starting structure."]}, "run_times": {"this_property": ["Our DFT code, r²SCAN single point with Bader charges (8 atoms, 540 k-points): 8 s on 16 vCPUs (Intel Xeon)."]}}